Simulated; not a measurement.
{"material": "Fd-3m C(110) on R-3m B₆P(10-11)", "family": "junctions of semiconductors and insulators", "design": {"substrate": "B6P", "film": "C", "fit": 1}, "method": "One abrupt interface between two stoichiometric slabs in vacuum, at 0 K, with the film strained to the substrate. Indices are on the axes of each space group's standard setting. Each crystal was relaxed beforehand in r²SCAN+rVV10 in VASP. The learned potential PET-MAD ranked its faces and endings, and with D3 chose the arrangement, and but for magnetic metals and some other magnets set the film's thinning and inner displacements and each slab's far face, which DFT holds as they are. r²SCAN+rVV10 in our DFT code (PAW, 480 eV, dipole correction) relaxed up to 6 Å on each side of the interface, and the same atoms of each slab alone, for up to three pairs of endings. The values are those of the pair with the highest work of separation less the cost of its two cuts, which is the potential's less what the bare slabs gain in DFT. A bare slab of diamond, Si, Ge or SiC is then run again, as a single point, from alternating spins on its atoms that lack a fourth neighbour. If that lowers it by over 0.02 J/m², the joined cell is run from the same start. Where the other side then takes up moments, its bare slab is run from those. A cell that spin lowers by over 0.005 J/m², and leaves with a force of over 0.3 eV/Å, is relaxed again with it, and each cell's lowest state counts. That is done for the first pair of endings, and for any other that trails it by less than the first's bare slabs gain plus 0.15 J/m², and their ranking then counts each joined cell's gain too. Band edges are those of the unstrained bulk crystals in HSE06, plus any spin–orbit shift, lined up by the atoms' potentials in each slab's middle, and followed to the interface along any field there.", "check_against_measurements": {"summary": "The valence offsets were compared with published measurements on 103 pairs, whatever face was measured, and the conduction offsets on 40, many of them derived from measured gaps. They were 0.91 and 0.93 eV off (root mean square). Half of the valence offsets were within 0.38 eV, but 19 missed by over 1 eV, and the worst by 3.9 eV. Sorted afterwards, those with a face that is said to be made neutral by a partly filled plane, or with a warning of a field, did no better than predicting no change, and those with a gap of over 6 eV were about 1.2 eV off. The work and the dipole are unchecked. About a fifth of the library was added after this comparison: most of its magnets, ordered alloys and semimetals, every crystal of over 24 atoms, and those with Pr, Nd or a noble gas.", "properties": {"valence offset": {"bar": "missed, with a mean error in a change of 0.92 eV, against a bar of 0.35 and 1.76 for predicting no change", "least_change_taken_as_resolved": "0.95 eV"}, "conduction offset": {"bar": "missed, with a mean error in a change of 0.70 eV, against a bar of 0.35 and 1.42 for predicting no change", "least_change_taken_as_resolved": "0.95 eV"}}}, "known_limit": "Our DFT code often warns that a k-mesh, which is shifted off Γ, lacks the crystal's symmetry. For 107 bulk crystals with that warning, the HSE06 gaps were within 0.1 eV of VASP's. Its effect on the slabs is untested.", "warnings": ["Nothing tests how far the two crystals would react in time, or whether this interface could be grown. Other faces, endings or oxygen contents can give very different values."], "caution": "Some of these results are doubtful; see the notes after them.", "substrate": {"formula": "B6P", "space_group": "R-3m", "lattice_lengths_A": [5.972, 5.972, 11.814], "face": "(10-11)", "cells_in_the_ending": 1, "outer_planes_before_relaxing": "P, B₂ at 0.5 Å, B₂ at 1.0 Å, B₄ at 1.9 Å", "on_the_relaxed_bare_face": "each element's outermost atom lies at a depth of 0.0 Å for P and 0.7 Å for B", "hse06_gap_eV": 3.2, "r2scan_rvv10_gap_without_spin_orbit_coupling_eV": 2.64, "spin_orbit_coupling_included": false, "bare_ionisation_energy_eV": 7.19, "bare_electron_affinity_eV": 3.99}, "film": {"formula": "C", "space_group": "Fd-3m", "lattice_lengths_A": [3.559, 3.559, 3.559], "face": "(110)", "cells_in_the_ending": 1, "outer_planes_before_relaxing": "C₂, C₂ at 1.3 Å, C₂ at 2.5 Å", "note": "The lattice lengths are the unstrained crystal's, and the bare levels the strained film's.", "hse06_gap_eV": 5.3, "r2scan_rvv10_gap_without_spin_orbit_coupling_eV": 4.34, "spin_orbit_coupling_included": false, "bare_ionisation_energy_eV": 6.46, "bare_electron_affinity_eV": 1.16}, "fit": "6 cells of C(110) on 2 of B₆P(10-11), with [1-1-1] along [1-210], in 51.3 Å² and 256 atoms; the film is strained by −1.4% and −3.1% in the plane and +0.4% along its normal", "values": {"valence_offset_eV": 0.74, "conduction_offset_eV": 2.84, "work_of_separation_J_per_m2": 3.82, "shortest_distance_across_A": 1.65, "interface_dipole_eV": 0.01, "alignment": "staggered (type II), with the lower conduction edge in B₆P and the higher valence edge in C"}, "standard_errors": {}, "definitions": {"valence_offset_eV": "The film's valence edge less the substrate's.", "conduction_offset_eV": "The film's conduction edge less the substrate's.", "work_of_separation_J_per_m2": "The energy to part the interface into two relaxed slabs, with the film still strained.", "shortest_distance_across_A": "The shortest distance between an atom of the substrate and one of the film.", "interface_dipole_eV": "How far joining raises the film's levels against the substrate's, from where a common vacuum level puts them."}, "search": ["the learned potential PET-MAD, with D3's dispersion, relaxed 32 placings, and has a work of separation of 4.27 J/m² for this one", "B₆P ends, before relaxing and in one cell of its face, in P, B₂ at 0.5 Å, B₂ at 1.0 Å, B₄ at 1.9 Å", "C ends, before relaxing and in one cell of its face, in C₂, C₂ at 1.3 Å, C₂ at 2.5 Å", "the far face of C, away from the interface, is capped with hydrogen, which the count of atoms includes"], "other_endings": [], "bonding": "shortest distance across 1.65 Å (C–B, the film's atom first); contacts within 1.17 times their covalent radii and 0.7 Å of both atoms' shortest: C–B 7.8 per nm² at 1.65–1.73 Å, C–P 7.8 per nm² at 1.74–1.98 Å", "structure": {"cell_A": [[-3.407, 4.905, 0.0], [-7.061, -4.905, 0.0], [0.0, 0.0, 46.08]], "symbols": "P B B B B B B B B B B B B P P B B B B B B B B B B B B P P B B B B B B B B B B B B P P B B B B B B B B B B B B P P B B B B B B B B B B B B P P B B B B B B B B B B B B P P B B B B B B B B B B B B P P B B B B B B B B B B B B P C C C C C C C C C C C C C C C C C C C C C C H H C C C C C C C C C C C C C C C C C C C C C C H H C C C C C C C C C C C C C C C C C C C C C C H H C C C C C C C C C C C C C C C C C C C C C C H H C C C C C C C C C C C C C C C C C C C C C C H H C C C C C C C C C C C C C C C C C C C C C C H H", "substrate_atoms": 112, "positions_from_the_learned_potential_A": [[-6.01, -0.55, 6.58], [-8.74, -2.44, 7.37], [-3.04, 1.53, 7.42], [-3.22, 3.2, 7.78], [-1.53, 0.77, 7.77], [-7.64, -2.87, 8.65], [-8.76, -1.25, 8.65], [-4.12, 1.92, 8.72], [-3.05, 0.38, 8.72], [-1.56, 0.84, 9.55], [-3.16, 3.15, 9.55], [-8.65, -2.38, 10.02], [-3.05, 1.52, 10.2], [-5.97, -0.51, 10.61], [-7.66, -1.68, 11.49], [-3.51, 1.2, 11.87], [-4.98, 0.18, 12.07], [-6.83, -3.05, 12.54], [-8.65, -0.43, 12.54], [-2.44, 0.8, 13.35], [-3.51, 2.34, 13.35], [-0.72, 0.64, 13.47], [-3.06, 4.01, 13.47], [-8.62, -0.42, 14.29], [-6.81, -3.03, 14.29], [-3.41, 1.26, 14.75], [-4.89, 0.24, 14.96], [-7.8, -1.78, 15.33], [-2.42, 1.95, 16.23], [-5.34, -0.07, 16.6], [-6.81, -1.09, 16.81], [-1.6, 0.59, 17.28], [-3.41, 3.2, 17.28], [-9.5, -0.47, 18.09], [-7.16, -3.83, 18.09], [-7.78, -0.63, 18.21], [-6.71, -2.17, 18.21], [-3.39, 3.22, 19.02], [-1.57, 0.61, 19.02], [-5.24, -0.0, 19.49], [-6.71, -1.03, 19.7], [-2.57, 1.87, 20.06], [-4.23, 0.7, 20.95], [-7.18, -1.32, 21.35], [-8.68, -2.33, 21.57], [-8.65, -0.66, 22.07], [-7.1, -2.96, 21.93], [-6.09, -1.75, 22.77], [-7.11, -0.2, 22.89], [-2.55, 3.04, 23.04], [-1.5, 1.45, 22.92], [-7.03, -2.99, 23.58], [-8.56, -0.67, 23.84], [-6.92, -1.36, 24.27], [-8.4, -2.38, 24.37], [-4.1, 0.7, 24.5], [-4.19, 4.36, 6.58], [-6.91, 2.47, 7.37], [-8.27, 1.53, 7.42], [-5.04, -1.7, 7.78], [-6.76, 0.77, 7.77], [-5.81, 2.04, 8.65], [-3.53, -1.25, 8.65], [-5.95, -2.99, 8.72], [-8.29, 0.38, 8.72], [-6.79, 0.84, 9.55], [-4.99, -1.75, 9.55], [-6.83, 2.53, 10.02], [-4.88, -3.39, 10.2], [-0.74, -0.51, 10.61], [-5.83, 3.22, 11.49], [-8.74, 1.2, 11.87], [-10.22, 0.18, 12.07], [-5.01, 1.86, 12.54], [-3.41, -0.43, 12.54], [-7.67, 0.8, 13.35], [-5.34, -2.57, 13.35], [-5.95, 0.64, 13.47], [-4.89, -0.9, 13.47], [-3.39, -0.42, 14.29], [-4.98, 1.87, 14.29], [-8.65, 1.26, 14.75], [-10.12, 0.24, 14.96], [-5.97, 3.12, 15.33], [-7.66, 1.95, 16.23], [-3.51, 4.83, 16.6], [-4.98, 3.81, 16.81], [-6.83, 0.59, 17.28], [-5.24, -1.7, 17.28], [-4.27, -0.47, 18.09], [-5.34, 1.07, 18.09], [-2.55, -0.63, 18.21], [-4.89, 2.74, 18.21], [-5.22, -1.69, 19.02], [-6.81, 0.61, 19.02], [-3.41, 4.9, 19.49], [-4.89, 3.88, 19.7], [-7.79, 1.85, 20.05], [-9.48, 0.68, 20.95], [-5.3, 3.57, 21.36], [-6.77, 2.51, 21.51], [-3.4, -0.71, 21.91], [-5.21, 1.96, 22.05], [-4.3, 3.22, 22.96], [-1.95, -0.23, 22.86], [-4.41, -1.93, 22.82], [-6.7, 1.46, 22.96], [-5.27, 2.02, 23.84], [-3.47, -0.72, 23.58], [-2.09, -1.26, 24.39], [-3.54, -2.28, 24.34], [-6.31, -4.26, 24.72], [-0.67, -0.21, 38.6], [-3.21, 3.49, 38.6], [-3.53, 2.66, 37.36], [-4.99, 2.25, 37.36], [-0.67, -0.2, 36.1], [-3.22, 3.47, 36.1], [-3.53, 2.66, 34.84], [-4.99, 2.25, 34.84], [-0.67, -0.2, 33.58], [-3.22, 3.47, 33.58], [-3.53, 2.66, 32.32], [-4.99, 2.25, 32.32], [-0.67, -0.2, 31.05], [-3.22, 3.47, 31.05], [-3.53, 2.66, 29.79], [-4.99, 2.25, 29.79], [-0.66, -0.19, 28.53], [-3.23, 3.48, 28.55], [-3.55, 2.65, 27.3], [-4.99, 2.31, 27.29], [-0.54, -0.14, 26.01], [-3.17, 3.56, 26.21], [-0.47, 0.36, 39.5], [-3.41, 2.91, 39.5], [-4.2, -2.66, 38.6], [-6.74, 1.03, 38.6], [-7.06, 0.21, 37.36], [-8.52, -0.2, 37.36], [-4.2, -2.65, 36.1], [-6.75, 1.02, 36.1], [-7.06, 0.21, 34.84], [-8.52, -0.2, 34.84], [-4.2, -2.65, 33.58], [-6.75, 1.02, 33.58], [-7.06, 0.21, 32.32], [-8.52, -0.2, 32.32], [-4.2, -2.65, 31.05], [-6.75, 1.02, 31.05], [-7.06, 0.21, 29.79], [-8.52, -0.2, 29.79], [-4.19, -2.66, 28.51], [-6.76, 1.01, 28.55], [-7.07, 0.17, 27.28], [-8.51, -0.17, 27.3], [-4.16, -2.71, 25.85], [-6.69, 1.08, 26.18], [-4.0, -2.09, 39.5], [-6.94, 0.46, 39.5], [-2.99, 0.61, 38.6], [-2.12, -0.6, 38.6], [-2.43, -1.43, 37.36], [-3.89, -1.84, 37.36], [-2.98, 0.62, 36.1], [-2.13, -0.61, 36.1], [-2.43, -1.43, 34.84], [-3.89, -1.84, 34.84], [-2.98, 0.62, 33.58], [-2.13, -0.61, 33.58], [-2.43, -1.43, 32.32], [-3.89, -1.84, 32.32], [-2.98, 0.62, 31.05], [-2.13, -0.61, 31.05], [-2.43, -1.43, 29.79], [-3.89, -1.84, 29.79], [-2.99, 0.61, 28.52], [-2.13, -0.6, 28.51], [-2.41, -1.39, 27.2], [-3.88, -1.85, 27.19], [-3.01, 0.63, 26.02], [-2.02, -0.53, 25.86], [-2.78, 1.18, 39.5], [-2.32, -1.17, 39.5], [-6.52, -1.85, 38.6], [-5.65, -3.05, 38.6], [-5.96, -3.88, 37.36], [-7.42, -4.29, 37.36], [-6.51, -1.84, 36.1], [-5.66, -3.07, 36.1], [-5.96, -3.88, 34.84], [-7.42, -4.29, 34.84], [-6.51, -1.84, 33.58], [-5.66, -3.07, 33.58], [-5.96, -3.88, 32.32], [-7.42, -4.29, 32.32], [-6.51, -1.84, 31.05], [-5.66, -3.07, 31.05], [-5.96, -3.88, 29.79], [-7.42, -4.29, 29.79], [-6.52, -1.84, 28.51], [-5.65, -3.05, 28.54], [-5.95, -3.84, 27.29], [-7.4, -4.25, 27.29], [-6.58, -1.82, 25.89], [-5.66, -3.08, 25.96], [-6.31, -1.27, 39.5], [-5.85, -3.63, 39.5], [-5.3, 1.42, 38.6], [-4.43, 0.22, 38.6], [-4.75, -0.61, 37.36], [-6.2, -1.02, 37.36], [-5.29, 1.43, 36.1], [-4.44, 0.2, 36.1], [-4.74, -0.61, 34.84], [-6.2, -1.02, 34.84], [-5.29, 1.43, 33.58], [-4.44, 0.2, 33.58], [-4.74, -0.61, 32.32], [-6.2, -1.02, 32.32], [-5.29, 1.43, 31.05], [-4.44, 0.2, 31.05], [-4.74, -0.61, 29.79], [-6.2, -1.02, 29.79], [-5.3, 1.43, 28.55], [-4.45, 0.19, 28.53], [-4.78, -0.68, 27.25], [-6.23, -1.05, 27.21], [-5.36, 1.33, 26.28], [-4.45, 0.22, 26.16], [-5.09, 2.0, 39.5], [-4.63, -0.36, 39.5], [-8.83, -1.03, 38.6], [-7.96, -2.24, 38.6], [-8.28, -3.06, 37.36], [-2.67, 1.43, 37.36], [-8.82, -1.02, 36.1], [-7.97, -2.25, 36.1], [-8.28, -3.06, 34.84], [-2.67, 1.43, 34.84], [-8.82, -1.02, 33.58], [-7.97, -2.25, 33.58], [-8.28, -3.06, 32.32], [-2.67, 1.43, 32.32], [-8.82, -1.02, 31.05], [-7.97, -2.25, 31.05], [-8.28, -3.06, 29.79], [-2.67, 1.43, 29.79], [-8.83, -1.02, 28.56], [-7.98, -2.25, 28.53], [-8.29, -3.08, 27.26], [-2.67, 1.45, 27.25], [-8.89, -1.12, 26.24], [-8.04, -2.24, 26.0], [-8.63, -0.46, 39.5], [-8.16, -2.81, 39.5]], "relaxed_positions_A": [[-6.01, -0.55, 6.58], [-8.74, -2.44, 7.37], [-3.04, 1.53, 7.42], [-3.22, 3.2, 7.78], [-1.53, 0.77, 7.77], [-7.64, -2.87, 8.65], [-8.76, -1.25, 8.65], [-4.12, 1.92, 8.72], [-3.05, 0.38, 8.72], [-1.56, 0.84, 9.55], [-3.16, 3.15, 9.55], [-8.65, -2.38, 10.02], [-3.05, 1.52, 10.2], [-5.97, -0.51, 10.61], [-7.66, -1.68, 11.49], [-3.51, 1.2, 11.87], [-4.98, 0.18, 12.07], [-6.83, -3.05, 12.54], [-8.65, -0.43, 12.54], [-2.44, 0.8, 13.35], [-3.51, 2.34, 13.35], [-0.72, 0.64, 13.47], [-3.06, 4.01, 13.47], [-8.62, -0.42, 14.29], [-6.81, -3.03, 14.29], [-3.41, 1.26, 14.75], [-4.89, 0.24, 14.96], [-7.8, -1.78, 15.33], [-2.42, 1.95, 16.23], [-5.34, -0.07, 16.6], [-6.81, -1.09, 16.81], [-1.6, 0.59, 17.28], [-3.41, 3.2, 17.28], [-9.5, -0.47, 18.09], [-7.16, -3.83, 18.09], [-7.78, -0.63, 18.21], [-6.71, -2.17, 18.21], [-3.39, 3.22, 19.02], [-1.57, 0.61, 19.02], [-5.24, -0.0, 19.49], [-6.71, -1.03, 19.7], [-2.57, 1.87, 20.08], [-4.25, 0.7, 20.97], [-7.19, -1.33, 21.34], [-8.68, -2.34, 21.58], [-8.65, -0.67, 22.08], [-7.1, -2.97, 21.95], [-6.1, -1.74, 22.78], [-7.12, -0.21, 22.9], [-2.55, 3.02, 23.05], [-1.51, 1.45, 22.95], [-7.02, -2.99, 23.62], [-8.56, -0.68, 23.85], [-6.93, -1.37, 24.31], [-8.41, -2.38, 24.41], [-4.11, 0.71, 24.56], [-4.19, 4.36, 6.58], [-6.91, 2.47, 7.37], [-8.27, 1.53, 7.42], [-5.04, -1.7, 7.78], [-6.76, 0.77, 7.77], [-5.81, 2.04, 8.65], [-3.53, -1.25, 8.65], [-5.95, -2.99, 8.72], [-8.29, 0.38, 8.72], [-6.79, 0.84, 9.55], [-4.99, -1.75, 9.55], [-6.83, 2.53, 10.02], [-4.88, -3.39, 10.2], [-0.74, -0.51, 10.61], [-5.83, 3.22, 11.49], [-8.74, 1.2, 11.87], [-10.22, 0.18, 12.07], [-5.01, 1.86, 12.54], [-3.41, -0.43, 12.54], [-7.67, 0.8, 13.35], [-5.34, -2.57, 13.35], [-5.95, 0.64, 13.47], [-4.89, -0.9, 13.47], [-3.39, -0.42, 14.29], [-4.98, 1.87, 14.29], [-8.65, 1.26, 14.75], [-10.12, 0.24, 14.96], [-5.97, 3.12, 15.33], [-7.66, 1.95, 16.23], [-3.51, 4.83, 16.6], [-4.98, 3.81, 16.81], [-6.83, 0.59, 17.28], [-5.24, -1.7, 17.28], [-4.27, -0.47, 18.09], [-5.34, 1.07, 18.09], [-2.55, -0.63, 18.21], [-4.89, 2.74, 18.21], [-5.22, -1.69, 19.02], [-6.81, 0.61, 19.02], [-3.41, 4.9, 19.49], [-4.89, 3.88, 19.7], [-7.79, 1.84, 20.06], [-9.48, 0.67, 20.98], [-5.31, 3.56, 21.36], [-6.78, 2.51, 21.52], [-3.41, -0.71, 21.93], [-5.22, 1.96, 22.06], [-4.3, 3.21, 22.96], [-1.94, -0.22, 22.86], [-4.41, -1.92, 22.84], [-6.72, 1.45, 22.96], [-5.28, 2.02, 23.83], [-3.47, -0.7, 23.61], [-2.09, -1.25, 24.41], [-3.54, -2.28, 24.37], [-6.3, -4.27, 24.76], [-0.66, -0.2, 38.65], [-3.2, 3.5, 38.65], [-3.51, 2.67, 37.41], [-4.97, 2.26, 37.41], [-0.65, -0.19, 36.15], [-3.21, 3.48, 36.15], [-3.51, 2.67, 34.89], [-4.97, 2.26, 34.89], [-0.65, -0.19, 33.63], [-3.21, 3.48, 33.63], [-3.51, 2.67, 32.37], [-4.97, 2.26, 32.37], [-0.65, -0.19, 31.1], [-3.21, 3.48, 31.1], [-3.51, 2.67, 29.84], [-4.97, 2.26, 29.84], [-0.65, -0.19, 28.58], [-3.21, 3.49, 28.6], [-3.53, 2.66, 27.34], [-4.97, 2.3, 27.34], [-0.53, -0.14, 26.04], [-3.17, 3.55, 26.23], [-0.45, 0.37, 39.55], [-3.4, 2.93, 39.55], [-4.19, -2.65, 38.65], [-6.73, 1.04, 38.65], [-7.04, 0.22, 37.41], [-8.5, -0.19, 37.41], [-4.18, -2.64, 36.15], [-6.74, 1.03, 36.15], [-7.04, 0.22, 34.89], [-8.5, -0.19, 34.89], [-4.18, -2.64, 33.63], [-6.74, 1.03, 33.63], [-7.04, 0.22, 32.37], [-8.5, -0.19, 32.37], [-4.18, -2.64, 31.1], [-6.74, 1.03, 31.1], [-7.04, 0.22, 29.84], [-8.5, -0.19, 29.84], [-4.17, -2.64, 28.55], [-6.73, 1.02, 28.59], [-7.05, 0.19, 27.33], [-8.5, -0.16, 27.36], [-4.15, -2.7, 25.9], [-6.7, 1.06, 26.2], [-3.98, -2.08, 39.55], [-6.93, 0.47, 39.55], [-2.97, 0.62, 38.65], [-2.1, -0.59, 38.65], [-2.42, -1.42, 37.41], [-3.87, -1.83, 37.41], [-2.96, 0.63, 36.15], [-2.11, -0.6, 36.15], [-2.42, -1.42, 34.89], [-3.88, -1.83, 34.89], [-2.96, 0.63, 33.63], [-2.11, -0.6, 33.63], [-2.42, -1.42, 32.37], [-3.88, -1.83, 32.37], [-2.96, 0.63, 31.1], [-2.11, -0.6, 31.1], [-2.42, -1.42, 29.84], [-3.88, -1.83, 29.84], [-2.97, 0.62, 28.57], [-2.11, -0.59, 28.55], [-2.39, -1.38, 27.24], [-3.86, -1.84, 27.23], [-3.0, 0.62, 26.07], [-2.0, -0.53, 25.89], [-2.77, 1.19, 39.55], [-2.3, -1.16, 39.55], [-6.5, -1.84, 38.65], [-5.63, -3.04, 38.65], [-5.95, -3.87, 37.41], [-7.41, -4.28, 37.41], [-6.49, -1.83, 36.15], [-5.64, -3.06, 36.15], [-5.95, -3.87, 34.89], [-7.41, -4.28, 34.89], [-6.49, -1.83, 33.63], [-5.64, -3.06, 33.63], [-5.95, -3.87, 32.37], [-7.41, -4.28, 32.37], [-6.49, -1.83, 31.1], [-5.64, -3.06, 31.1], [-5.95, -3.87, 29.84], [-7.41, -4.28, 29.84], [-6.5, -1.83, 28.56], [-5.63, -3.04, 28.58], [-5.93, -3.83, 27.33], [-7.38, -4.25, 27.33], [-6.57, -1.83, 25.94], [-5.64, -3.07, 26.01], [-6.3, -1.26, 39.55], [-5.83, -3.61, 39.55], [-5.28, 1.43, 38.65], [-4.42, 0.23, 38.65], [-4.73, -0.6, 37.41], [-6.19, -1.01, 37.41], [-5.28, 1.44, 36.15], [-4.42, 0.21, 36.15], [-4.73, -0.6, 34.89], [-6.19, -1.01, 34.89], [-5.28, 1.44, 33.63], [-4.42, 0.21, 33.63], [-4.73, -0.6, 32.37], [-6.19, -1.01, 32.37], [-5.28, 1.44, 31.1], [-4.42, 0.21, 31.1], [-4.73, -0.6, 29.84], [-6.19, -1.01, 29.84], [-5.28, 1.44, 28.6], [-4.43, 0.2, 28.57], [-4.76, -0.67, 27.3], [-6.22, -1.05, 27.26], [-5.32, 1.37, 26.29], [-4.44, 0.22, 26.19], [-5.08, 2.01, 39.55], [-4.61, -0.34, 39.55], [-8.81, -1.02, 38.65], [-7.95, -2.23, 38.65], [-8.26, -3.05, 37.41], [-2.66, 1.44, 37.41], [-8.81, -1.01, 36.15], [-7.95, -2.24, 36.15], [-8.26, -3.05, 34.89], [-2.66, 1.44, 34.89], [-8.81, -1.01, 33.63], [-7.95, -2.24, 33.63], [-8.26, -3.05, 32.37], [-2.66, 1.44, 32.37], [-8.81, -1.01, 31.1], [-7.95, -2.24, 31.1], [-8.26, -3.05, 29.84], [-2.66, 1.44, 29.84], [-8.81, -1.01, 28.61], [-7.96, -2.24, 28.58], [-8.28, -3.06, 27.3], [-2.66, 1.45, 27.3], [-8.86, -1.08, 26.27], [-8.03, -2.25, 26.04], [-8.61, -0.45, 39.55], [-8.15, -2.8, 39.55]], "largest_force_eV_per_A": 0.084}, "spins_of_the_dangling_bonds": ["B₆P takes up moments at its far face, away from the interface, once the joined cell has spin, so its bare slab was run from those too, and the joined cell's gain includes theirs", "spin lowers B₆P's bare slab by 0.16 J/m²", "from a start with alternating spins, and in our DFT code's spheres, the 12 atoms with dangling bonds on C's joining face keep 0.26 µB, of both signs, when it's bare, and 0.00 to 0.26 µB, of both signs, in the joined cell", "spin on the dangling bonds of its joining face lowers C's bare slab by 0.42 J/m², once it's relaxed again", "starting the dangling bonds with spin lowers the joined cell by 0.29 J/m², once it's relaxed again"], "notes_on_the_results": {"warnings": ["Alone, the slab of B₆P has states deep in its gap, as a face that isn't fully reconstructed does. Its bare levels, the dipole and the work may therefore be far from a real surface's, and so may the line-up where the crystals hardly bond.", "Alone, the slab of C has states deep in its gap, as a face that isn't fully reconstructed does. Its bare levels, the dipole and the work may therefore be far from a real surface's, and so may the line-up where the crystals hardly bond.", "The dangling bonds' spins were started only in the collinear ways that the method names, on structures that were found without them. r²SCAN often favours magnetism too much, and the real face may have none."]}, "run_times": ["structure search with the learned potential PET-MAD and D3 (256 atoms): 1,051 s on 16 vCPUs (AMD EPYC).", "r²SCAN+rVV10 potentials and edges of a bulk crystal in our DFT code, 2 runs (2 to 14 atoms): 3 to 7 s each on 16 vCPUs (AMD EPYC).", "HSE06 band edges of a bulk crystal in our DFT code, 2 runs (2 to 14 atoms): 4 to 8 s each on 16 vCPUs (AMD EPYC).", "r²SCAN+rVV10 relaxation of a slab in our DFT code, 3 runs (112 to 256 atoms): 159 to 1,279 s each on 16 vCPUs (Intel Xeon).", "r²SCAN+rVV10 single point of a slab in our DFT code, 3 runs (112 to 256 atoms): 47 to 201 s each on 16 vCPUs (Intel Xeon).", "r²SCAN+rVV10 single point of a slab, from further starts of its spins, in our DFT code, 5 runs (112 to 256 atoms): 63 to 492 s each on 16 vCPUs (AMD EPYC, Intel Xeon).", "r²SCAN+rVV10 relaxation of a slab, from further starts of its spins, in our DFT code, 3 runs (144 to 256 atoms): 587 to 2,839 s each on 16 vCPUs (AMD EPYC, Intel Xeon).", "HSE06 band edges of B₆P, at listed points and over the zone, in our DFT code (14 atoms): 13 s on 16 vCPUs (AMD EPYC).", "HSE06 band edges of C, at listed points and over the zone, in our DFT code (2 atoms): 6 s on 16 vCPUs (AMD EPYC)."]}